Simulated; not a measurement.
{"material": "C2/c ZnSiO₃(100) on F-43m ZnS(110)", "family": "junctions of semiconductors and insulators", "design": {"substrate": "ZnS", "film": "ZnSiO3", "fit": 1}, "method": "One abrupt interface between two stoichiometric slabs in vacuum, at 0 K, with the film strained to the substrate. Indices are on the axes of each space group's standard setting. Each crystal was relaxed beforehand in r²SCAN+rVV10 in VASP. The learned potential PET-MAD ranked its faces and endings, and with D3 chose the arrangement, and but for magnetic metals and some other magnets set the film's thinning and inner displacements and each slab's far face, which DFT holds as they are. r²SCAN+rVV10 in our DFT code (PAW, 480 eV, dipole correction) relaxed up to 6 Å on each side of the interface, and the same atoms of each slab alone, for up to three pairs of endings. The values are those of the pair with the highest work of separation less the cost of its two cuts, which is the potential's less what the bare slabs gain in DFT. Band edges are those of the unstrained bulk crystals in HSE06, plus any spin–orbit shift from r²SCAN in VASP, lined up by the atoms' potentials in each slab's middle, and followed to the interface along any field there.", "check_against_measurements": {"summary": "The valence offsets were compared with published measurements on 103 pairs, whatever face was measured, and the conduction offsets on 40, many of them derived from measured gaps. They were 0.91 and 0.93 eV off (root mean square). Half of the valence offsets were within 0.38 eV, but 19 missed by over 1 eV, and the worst by 3.9 eV. Sorted afterwards, those with a face that is said to be made neutral by a partly filled plane, or with a warning of a field, did no better than predicting no change, and those with a gap of over 6 eV were about 1.2 eV off. The work and the dipole are unchecked. About a fifth of the library was added after this comparison: most of its magnets, ordered alloys and semimetals, every crystal of over 24 atoms, and those with Pr, Nd or a noble gas.", "properties": {"valence offset": {"bar": "missed, with a mean error in a change of 0.92 eV, against a bar of 0.35 and 1.76 for predicting no change", "least_change_taken_as_resolved": "0.95 eV"}, "conduction offset": {"bar": "missed, with a mean error in a change of 0.70 eV, against a bar of 0.35 and 1.42 for predicting no change", "least_change_taken_as_resolved": "0.95 eV"}}}, "known_limit": "Our DFT code often warns that a k-mesh, which is shifted off Γ, lacks the crystal's symmetry. For 107 bulk crystals with that warning, the HSE06 gaps were within 0.1 eV of VASP's. Its effect on the slabs is untested.", "warnings": ["Nothing tests how far the two crystals would react in time, or whether this interface could be grown. Other faces, endings or oxygen contents can give very different values."], "caution": "Some of these results are doubtful; see the notes after them.", "substrate": {"formula": "ZnS", "space_group": "F-43m", "lattice_lengths_A": [5.37, 5.37, 5.37], "face": "(110)", "cells_in_the_ending": 1, "outer_planes_before_relaxing": "ZnS, ZnS at 1.9 Å", "on_the_relaxed_bare_face": "each element's outermost atom lies at a depth of 0.0 Å for S and 0.6 Å for Zn", "hse06_gap_eV": 3.4, "r2scan_rvv10_gap_without_spin_orbit_coupling_eV": 2.7, "spin_orbit_coupling_included": true, "bare_ionisation_energy_eV": 6.79, "bare_electron_affinity_eV": 3.39}, "film": {"formula": "ZnSiO3", "space_group": "C2/c", "lattice_lengths_A": [9.714, 9.108, 5.284], "face": "(100)", "cells_in_the_ending": 1, "outer_planes_before_relaxing": "Zn₂, O₆ at 1.2 Å, Si₂ at 1.8 Å, Si₂ at 2.8 Å (the cut goes through a plane of Zn₄, and leaves it partly filled, with Zn₂)", "on_the_relaxed_bare_face": "each element's outermost atom lies at a depth of 0.0 Å for O, 0.1 Å for Zn and 0.9 Å for Si", "note": "The lattice lengths are the unstrained crystal's, and the bare levels the strained film's.", "hse06_gap_eV": 5.55, "r2scan_rvv10_gap_without_spin_orbit_coupling_eV": 4.15, "spin_orbit_coupling_included": true, "bare_ionisation_energy_eV": 8.02, "bare_electron_affinity_eV": 2.47}, "fit": "2 cells of ZnSiO₃(100) on 5 of ZnS(110), with [001] along [001], in 102.0 Å² and 260 atoms; the film is strained by +4.2% and +1.6% in the plane and −2.0% along its normal", "values": {"valence_offset_eV": -1.82, "conduction_offset_eV": 0.33, "work_of_separation_J_per_m2": 0.85, "shortest_distance_across_A": 2.01, "interface_dipole_eV": -0.59, "alignment": "straddling (type I), with the lower conduction edge in ZnS and the higher valence edge in ZnS"}, "standard_errors": {}, "definitions": {"valence_offset_eV": "The film's valence edge less the substrate's.", "conduction_offset_eV": "The film's conduction edge less the substrate's.", "work_of_separation_J_per_m2": "The energy to part the interface into two relaxed slabs, with the film still strained.", "shortest_distance_across_A": "The shortest distance between an atom of the substrate and one of the film.", "interface_dipole_eV": "How far joining raises the film's levels against the substrate's, from where a common vacuum level puts them."}, "search": ["the learned potential PET-MAD, with D3's dispersion, relaxed 32 placings, and has a work of separation of 0.87 J/m² for this one", "ZnS ends, before relaxing and in one cell of its face, in ZnS, ZnS at 1.9 Å", "ZnSiO₃ ends, before relaxing and in one cell of its face, in Zn₂, O₆ at 1.2 Å, Si₂ at 1.8 Å, Si₂ at 2.8 Å (the cut goes through a plane of Zn₄, and leaves it partly filled, with Zn₂)"], "other_endings": [], "bonding": "shortest distance across 2.01 Å (O–Zn, the film's atom first); contacts within 1.17 times their covalent radii and 0.7 Å of both atoms' shortest: O–Zn 4.9 per nm² at 2.01–2.10 Å, Zn–S 3.9 per nm² at 2.20–2.30 Å", "structure": {"cell_A": [[0.0, 5.37, 0.0], [-18.987, 0.0, 0.0], [0.0, 0.0, 50.4]], "symbols": "Zn S Zn S Zn S Zn S Zn S Zn S Zn S Zn S Zn S Zn S Zn S Zn S Zn S Zn S Zn S Zn S Zn S Zn S Zn S Zn S Zn S Zn S Zn S Zn S Zn S Zn S Zn S Zn S Zn S Zn S Zn S Zn S Zn S Zn S Zn S Zn S Zn S Zn S Zn S Zn S Zn S Zn S Zn S Zn S Zn S Zn S Zn S Zn S Zn S Zn S Zn Zn O O O O O O Si Si Si Si O O O O O O Zn Zn Zn Zn O O O O O O Si Si Si Si O O O O O O Zn Zn Zn Zn O O O O O O Si Si Si Si O O O O O O Zn Zn Zn Zn O O O O O O Si Si Si Si O O O O O O Zn Zn Zn Zn O O O O O O Si Si Si Si O O O O O O Zn Zn Zn Zn O O O O O O Si Si Si Si O O O O O O Zn Zn Zn Zn O O O O O O Si Si Si Si O O O O O O Zn Zn Zn Zn O O O O O O Si Si Si Si O O O O O O Zn Zn", "substrate_atoms": 100, "positions_from_the_learned_potential_A": [[-13.29, 3.07, 7.99], [-11.39, 4.12, 7.42], [-15.19, 5.37, 9.36], [-13.29, 1.34, 9.46], [-13.29, 2.7, 11.37], [-15.19, 4.05, 11.32], [-11.39, 5.37, 13.24], [-13.29, 1.34, 13.24], [-13.29, 2.69, 15.14], [-11.39, 4.03, 15.14], [-15.19, 0.0, 17.04], [-13.29, 1.34, 17.04], [-13.29, 2.69, 18.94], [-15.19, 4.03, 18.94], [-15.21, 5.35, 20.89], [-13.31, 1.32, 20.78], [-13.34, 2.69, 22.63], [-15.15, 4.11, 22.92], [-15.2, 0.05, 25.05], [-13.23, 1.23, 24.43], [-9.5, 3.07, 7.99], [-7.6, 4.12, 7.42], [-11.39, 5.37, 9.36], [-9.49, 1.34, 9.46], [-9.49, 2.7, 11.37], [-11.39, 4.05, 11.32], [-7.6, 5.37, 13.24], [-9.49, 1.34, 13.24], [-9.49, 2.69, 15.14], [-7.6, 4.03, 15.14], [-11.39, 0.0, 17.04], [-9.49, 1.34, 17.04], [-9.49, 2.69, 18.94], [-11.39, 4.03, 18.94], [-11.4, 5.36, 20.84], [-9.49, 1.28, 20.76], [-9.53, 2.6, 22.65], [-11.41, 3.96, 22.7], [-11.31, 5.31, 24.58], [-9.55, 1.37, 24.55], [-5.7, 3.07, 7.99], [-3.8, 4.12, 7.42], [-7.59, 5.37, 9.36], [-5.7, 1.34, 9.46], [-5.7, 2.7, 11.37], [-7.59, 4.05, 11.32], [-3.8, 5.37, 13.24], [-5.7, 1.34, 13.24], [-5.7, 2.69, 15.14], [-3.8, 4.03, 15.14], [-7.6, 0.0, 17.04], [-5.7, 1.34, 17.04], [-5.7, 2.69, 18.94], [-7.6, 4.03, 18.94], [-7.57, 5.33, 20.83], [-5.69, 1.3, 20.79], [-5.53, 2.67, 22.64], [-7.58, 3.89, 22.67], [-7.72, 0.24, 24.11], [-5.74, 1.25, 24.53], [-1.9, 3.07, 7.99], [-0.0, 4.12, 7.42], [-3.8, 5.37, 9.36], [-1.9, 1.34, 9.46], [-1.9, 2.7, 11.37], [-3.8, 4.05, 11.32], [-0.0, 5.37, 13.24], [-1.9, 1.34, 13.24], [-1.9, 2.69, 15.14], [-0.0, 4.03, 15.14], [-3.8, 0.0, 17.04], [-1.9, 1.34, 17.04], [-1.9, 2.69, 18.94], [-3.8, 4.03, 18.94], [-3.78, 5.32, 20.91], [-1.9, 1.37, 20.83], [-1.99, 2.8, 22.7], [-3.83, 4.12, 22.87], [-4.45, 0.0, 26.1], [-2.12, 1.31, 24.46], [-17.09, 3.07, 7.99], [-15.19, 4.12, 7.42], [-18.99, 5.37, 9.36], [-17.09, 1.34, 9.46], [-17.09, 2.7, 11.37], [-18.99, 4.05, 11.32], [-15.19, 5.37, 13.24], [-17.09, 1.34, 13.24], [-17.09, 2.69, 15.14], [-15.19, 4.03, 15.14], [0.0, 0.0, 17.04], [-17.09, 1.34, 17.04], [-17.09, 2.69, 18.94], [0.0, 4.03, 18.94], [-0.02, 0.02, 20.85], [-17.09, 1.37, 20.84], [-17.04, 2.81, 22.67], [-18.98, 4.11, 22.83], [-0.05, 0.48, 24.4], [-16.98, 1.46, 24.56], [-13.78, 3.9, 42.92], [-6.49, 2.38, 42.92], [-12.19, 4.63, 42.75], [-8.07, 1.62, 42.98], [-14.14, 1.94, 42.59], [-6.13, 4.31, 42.58], [-10.44, 2.63, 42.45], [-9.79, 5.29, 42.44], [-10.86, 4.15, 42.04], [-9.37, 1.44, 42.09], [-14.07, 1.79, 40.95], [-6.16, 4.46, 40.93], [-14.6, 3.27, 40.44], [-5.63, 0.59, 40.56], [-10.92, 4.19, 40.38], [-9.25, 1.5, 40.44], [-12.64, 1.47, 40.3], [-7.59, 4.15, 40.28], [-9.06, 5.26, 39.32], [-11.19, 2.6, 39.27], [-12.23, 5.26, 39.3], [-8.0, 2.56, 39.29], [-7.61, 1.03, 38.21], [-12.64, 3.74, 38.22], [-9.31, 3.62, 38.19], [-10.93, 0.96, 38.18], [-5.6, 4.64, 38.0], [-14.64, 1.96, 38.01], [-6.16, 0.75, 37.55], [-14.08, 3.43, 37.55], [-9.32, 3.6, 36.55], [-10.9, 0.92, 36.55], [-9.89, 5.07, 36.1], [-10.33, 2.38, 36.09], [-6.17, 0.73, 35.91], [-14.05, 3.39, 35.92], [-7.88, 3.32, 35.88], [-12.34, 0.61, 35.87], [-13.82, 1.7, 34.83], [-6.41, 4.42, 34.82], [-7.56, 1.73, 34.83], [-12.67, 4.39, 34.83], [-12.35, 2.8, 33.77], [-7.89, 0.14, 33.78], [-14.06, 0.02, 33.75], [-6.18, 2.73, 33.74], [-10.35, 1.05, 33.56], [-9.9, 3.73, 33.57], [-10.91, 2.52, 33.1], [-9.33, 5.2, 33.11], [-14.07, 0.0, 32.11], [-6.15, 2.69, 32.1], [-14.64, 1.47, 31.66], [-5.58, 4.15, 31.65], [-10.97, 2.51, 31.46], [-9.27, 5.13, 31.47], [-12.64, 5.14, 31.39], [-7.58, 2.36, 31.42], [-8.98, 3.46, 30.48], [-11.26, 0.91, 30.23], [-12.3, 3.56, 30.35], [-7.93, 0.78, 30.36], [-7.55, 4.6, 29.29], [-12.74, 2.04, 29.24], [-9.4, 1.84, 29.42], [-11.16, 4.62, 29.09], [-5.44, 3.0, 29.11], [-14.96, 0.55, 28.98], [-6.1, 4.41, 28.58], [-14.23, 1.95, 28.61], [-9.11, 1.86, 27.79], [-10.68, 4.55, 27.54], [-9.69, 3.3, 27.28], [-10.02, 0.62, 27.23], [-5.97, 4.33, 26.93], [-14.26, 2.05, 26.98], [-7.57, 1.72, 27.47], [-11.82, 4.35, 26.34], [-6.34, 2.51, 26.31], [-12.75, 2.74, 26.03], [-4.28, 3.9, 42.92], [-15.99, 2.38, 42.92], [-2.7, 4.63, 42.75], [-17.57, 1.62, 42.98], [-4.65, 1.94, 42.59], [-15.62, 4.31, 42.58], [-0.95, 2.63, 42.45], [-0.29, 5.29, 42.44], [-1.36, 4.15, 42.04], [-18.87, 1.44, 42.09], [-4.57, 1.79, 40.95], [-15.66, 4.46, 40.93], [-5.1, 3.27, 40.44], [-15.12, 0.59, 40.56], [-1.43, 4.19, 40.38], [-18.74, 1.5, 40.44], [-3.15, 1.47, 40.3], [-17.08, 4.15, 40.28], [-18.56, 5.26, 39.32], [-1.69, 2.6, 39.27], [-2.74, 5.26, 39.3], [-17.5, 2.56, 39.29], [-17.1, 1.03, 38.21], [-3.14, 3.74, 38.22], [-18.81, 3.62, 38.19], [-1.43, 0.96, 38.18], [-15.09, 4.64, 38.0], [-5.15, 1.96, 38.01], [-15.65, 0.75, 37.55], [-4.59, 3.43, 37.55], [-18.82, 3.6, 36.55], [-1.41, 0.92, 36.55], [-0.4, 5.07, 36.1], [-0.83, 2.38, 36.09], [-15.67, 0.73, 35.91], [-4.55, 3.39, 35.92], [-17.37, 3.32, 35.88], [-2.85, 0.61, 35.87], [-4.33, 1.7, 34.83], [-15.91, 4.42, 34.82], [-17.06, 1.73, 34.83], [-3.17, 4.39, 34.83], [-2.86, 2.8, 33.77], [-17.39, 0.14, 33.78], [-4.57, 0.02, 33.75], [-15.67, 2.73, 33.74], [-0.85, 1.05, 33.56], [-0.4, 3.73, 33.57], [-1.41, 2.52, 33.1], [-18.83, 5.2, 33.11], [-4.58, 0.0, 32.11], [-15.65, 2.69, 32.1], [-5.14, 1.47, 31.66], [-15.07, 4.15, 31.65], [-1.43, 2.55, 31.49], [-18.79, 5.18, 31.47], [-3.13, 5.12, 31.44], [-17.07, 2.41, 31.37], [-18.51, 3.52, 30.41], [-1.66, 0.85, 30.43], [-2.78, 3.55, 30.43], [-17.46, 0.86, 30.32], [-17.25, 4.7, 29.17], [-3.07, 1.96, 29.41], [-0.08, 1.85, 29.43], [-1.52, 4.59, 29.23], [-15.04, 3.29, 29.06], [-5.15, 0.3, 29.04], [-15.79, 4.62, 28.45], [-4.49, 1.75, 28.7], [-18.83, 1.84, 27.82], [-1.41, 4.56, 27.63], [-0.71, 3.11, 27.17], [-0.54, 0.49, 27.14], [-15.74, 4.53, 26.78], [-4.27, 1.77, 27.07], [-17.28, 1.93, 27.61], [-2.81, 4.44, 26.78], [-16.1, 2.63, 26.35], [-2.68, 2.59, 26.16]], "relaxed_positions_A": [[-13.29, 3.07, 7.99], [-11.39, 4.12, 7.42], [-15.19, 5.37, 9.36], [-13.29, 1.34, 9.46], [-13.29, 2.7, 11.37], [-15.19, 4.05, 11.32], [-11.39, 5.37, 13.24], [-13.29, 1.34, 13.24], [-13.29, 2.69, 15.14], [-11.39, 4.03, 15.14], [-15.19, 0.0, 17.04], [-13.29, 1.34, 17.04], [-13.29, 2.69, 18.94], [-15.19, 4.03, 18.94], [-15.21, 5.35, 20.89], [-13.31, 1.31, 20.79], [-13.34, 2.69, 22.62], [-15.15, 4.11, 22.92], [-15.2, 0.04, 25.04], [-13.23, 1.23, 24.44], [-9.5, 3.07, 7.99], [-7.6, 4.12, 7.42], [-11.39, 5.37, 9.36], [-9.49, 1.34, 9.46], [-9.49, 2.7, 11.37], [-11.39, 4.05, 11.32], [-7.6, 5.37, 13.24], [-9.49, 1.34, 13.24], [-9.49, 2.69, 15.14], [-7.6, 4.03, 15.14], [-11.39, 0.0, 17.04], [-9.49, 1.34, 17.04], [-9.49, 2.69, 18.94], [-11.39, 4.03, 18.94], [-11.4, 5.35, 20.84], [-9.49, 1.28, 20.77], [-9.53, 2.6, 22.65], [-11.41, 3.96, 22.7], [-11.3, 5.32, 24.57], [-9.54, 1.38, 24.56], [-5.7, 3.07, 7.99], [-3.8, 4.12, 7.42], [-7.59, 5.37, 9.36], [-5.7, 1.34, 9.46], [-5.7, 2.7, 11.37], [-7.59, 4.05, 11.32], [-3.8, 5.37, 13.24], [-5.7, 1.34, 13.24], [-5.7, 2.69, 15.14], [-3.8, 4.03, 15.14], [-7.6, 0.0, 17.04], [-5.7, 1.34, 17.04], [-5.7, 2.69, 18.94], [-7.6, 4.03, 18.94], [-7.57, 5.34, 20.82], [-5.69, 1.3, 20.8], [-5.54, 2.69, 22.63], [-7.58, 3.89, 22.67], [-7.71, 0.23, 24.12], [-5.74, 1.26, 24.53], [-1.9, 3.07, 7.99], [-0.0, 4.12, 7.42], [-3.8, 5.37, 9.36], [-1.9, 1.34, 9.46], [-1.9, 2.7, 11.37], [-3.8, 4.05, 11.32], [0.0, 5.37, 13.24], [-1.9, 1.34, 13.24], [-1.9, 2.69, 15.14], [0.0, 4.03, 15.14], [-3.8, 0.0, 17.04], [-1.9, 1.34, 17.04], [-1.9, 2.69, 18.94], [-3.8, 4.03, 18.94], [-3.78, 5.32, 20.91], [-1.9, 1.37, 20.84], [-1.99, 2.79, 22.69], [-3.82, 4.12, 22.87], [-4.46, -0.0, 26.1], [-2.13, 1.3, 24.47], [-17.09, 3.07, 7.99], [-15.19, 4.12, 7.42], [-18.99, 5.37, 9.36], [-17.09, 1.34, 9.46], [-17.09, 2.7, 11.37], [-18.99, 4.05, 11.32], [-15.19, 5.37, 13.24], [-17.09, 1.34, 13.24], [-17.09, 2.69, 15.14], [-15.19, 4.03, 15.14], [0.0, 0.0, 17.04], [-17.09, 1.34, 17.04], [-17.09, 2.69, 18.94], [0.0, 4.03, 18.94], [-0.02, 0.01, 20.85], [-17.09, 1.37, 20.85], [-17.04, 2.81, 22.67], [-18.98, 4.11, 22.84], [-0.06, 0.47, 24.42], [-16.99, 1.46, 24.57], [-13.78, 3.9, 42.93], [-6.49, 2.38, 42.92], [-12.19, 4.63, 42.75], [-8.07, 1.62, 42.98], [-14.14, 1.94, 42.6], [-6.13, 4.31, 42.58], [-10.44, 2.63, 42.46], [-9.79, 5.29, 42.45], [-10.86, 4.15, 42.04], [-9.37, 1.44, 42.09], [-14.07, 1.79, 40.95], [-6.16, 4.46, 40.93], [-14.6, 3.27, 40.44], [-5.63, 0.59, 40.56], [-10.92, 4.19, 40.38], [-9.25, 1.5, 40.44], [-12.64, 1.47, 40.3], [-7.59, 4.15, 40.28], [-9.06, 5.26, 39.32], [-11.19, 2.59, 39.27], [-12.23, 5.26, 39.3], [-8.0, 2.56, 39.29], [-7.61, 1.03, 38.21], [-12.64, 3.74, 38.23], [-9.31, 3.62, 38.19], [-10.93, 0.96, 38.19], [-5.6, 4.64, 38.0], [-14.65, 1.96, 38.01], [-6.16, 0.74, 37.55], [-14.08, 3.43, 37.55], [-9.32, 3.6, 36.56], [-10.9, 0.91, 36.55], [-9.89, 5.07, 36.1], [-10.33, 2.38, 36.09], [-6.17, 0.73, 35.91], [-14.05, 3.39, 35.92], [-7.88, 3.32, 35.89], [-12.34, 0.61, 35.88], [-13.82, 1.7, 34.84], [-6.41, 4.42, 34.82], [-7.56, 1.73, 34.83], [-12.67, 4.39, 34.83], [-12.36, 2.8, 33.77], [-7.89, 0.14, 33.78], [-14.06, 0.02, 33.75], [-6.18, 2.73, 33.74], [-10.35, 1.04, 33.56], [-9.9, 3.73, 33.57], [-10.91, 2.52, 33.1], [-9.33, 5.2, 33.11], [-14.07, 0.0, 32.11], [-6.15, 2.69, 32.11], [-14.64, 1.47, 31.66], [-5.58, 4.15, 31.65], [-10.98, 2.51, 31.47], [-9.27, 5.13, 31.47], [-12.63, 5.14, 31.4], [-7.58, 2.37, 31.43], [-8.97, 3.48, 30.46], [-11.26, 0.91, 30.24], [-12.29, 3.57, 30.36], [-7.93, 0.79, 30.36], [-7.55, 4.6, 29.3], [-12.74, 2.04, 29.26], [-9.4, 1.85, 29.42], [-11.15, 4.62, 29.1], [-5.45, 3.0, 29.12], [-14.95, 0.54, 28.99], [-6.11, 4.41, 28.59], [-14.22, 1.95, 28.62], [-9.11, 1.87, 27.79], [-10.68, 4.56, 27.54], [-9.68, 3.31, 27.28], [-10.03, 0.63, 27.24], [-5.98, 4.33, 26.94], [-14.25, 2.05, 26.99], [-7.57, 1.72, 27.49], [-11.83, 4.35, 26.36], [-6.33, 2.5, 26.32], [-12.75, 2.74, 26.03], [-4.28, 3.9, 42.93], [-15.99, 2.38, 42.92], [-2.7, 4.63, 42.75], [-17.57, 1.62, 42.98], [-4.65, 1.94, 42.6], [-15.62, 4.31, 42.58], [-0.95, 2.63, 42.46], [-0.29, 5.29, 42.45], [-1.36, 4.15, 42.04], [-18.87, 1.44, 42.09], [-4.57, 1.79, 40.95], [-15.66, 4.46, 40.93], [-5.1, 3.27, 40.44], [-15.12, 0.59, 40.56], [-1.43, 4.19, 40.38], [-18.74, 1.5, 40.44], [-3.15, 1.47, 40.3], [-17.09, 4.15, 40.28], [-18.56, 5.26, 39.32], [-1.69, 2.59, 39.27], [-2.74, 5.26, 39.3], [-17.5, 2.56, 39.29], [-17.1, 1.03, 38.21], [-3.14, 3.74, 38.23], [-18.81, 3.62, 38.19], [-1.43, 0.96, 38.19], [-15.09, 4.64, 38.0], [-5.15, 1.96, 38.01], [-15.65, 0.74, 37.55], [-4.59, 3.43, 37.55], [-18.82, 3.6, 36.56], [-1.41, 0.91, 36.55], [-0.4, 5.07, 36.1], [-0.83, 2.38, 36.09], [-15.67, 0.73, 35.91], [-4.55, 3.39, 35.92], [-17.37, 3.32, 35.89], [-2.85, 0.61, 35.88], [-4.33, 1.7, 34.84], [-15.91, 4.42, 34.82], [-17.06, 1.73, 34.83], [-3.17, 4.39, 34.83], [-2.86, 2.8, 33.77], [-17.39, 0.14, 33.78], [-4.57, 0.02, 33.75], [-15.67, 2.73, 33.74], [-0.85, 1.04, 33.56], [-0.4, 3.73, 33.57], [-1.41, 2.52, 33.1], [-18.83, 5.2, 33.11], [-4.58, 0.0, 32.11], [-15.65, 2.69, 32.11], [-5.14, 1.47, 31.66], [-15.08, 4.15, 31.65], [-1.43, 2.54, 31.5], [-18.79, 5.18, 31.47], [-3.12, 5.12, 31.45], [-17.08, 2.41, 31.38], [-18.5, 3.53, 30.39], [-1.67, 0.86, 30.42], [-2.77, 3.55, 30.42], [-17.47, 0.87, 30.31], [-17.24, 4.7, 29.18], [-3.08, 1.96, 29.42], [-0.08, 1.85, 29.43], [-1.51, 4.59, 29.23], [-15.05, 3.28, 29.08], [-5.15, 0.29, 29.06], [-15.78, 4.61, 28.45], [-4.5, 1.74, 28.71], [-18.83, 1.84, 27.82], [-1.41, 4.56, 27.63], [-0.71, 3.12, 27.17], [-0.54, 0.49, 27.14], [-15.74, 4.52, 26.79], [-4.28, 1.77, 27.08], [-17.28, 1.94, 27.63], [-2.82, 4.43, 26.8], [-16.1, 2.62, 26.35], [-2.69, 2.58, 26.17]], "largest_force_eV_per_A": 0.079}, "notes_on_the_results": {"warnings": ["ZnSiO₃'s bare levels, and so the dipole, are those of its partly filled plane, and may be far from a real surface's. So may the line-up, where the crystals hardly bond.", "The joined cell has rearranged, moving an atom of Zn in ZnS by 1.6 Å, and another search could end elsewhere.", "The crystals have begun to react or mix, and the values include that. These atoms have lost at least half of their shortest bonds to their own crystal, and are bonded to the other: 1 Zn of ZnS (from S to O).", "Alone, the slab of ZnSiO₃ has rearranged, moving an atom of Zn by 2.0 Å. Its bare levels are that slab's, and the work is measured against it."]}, "run_times": ["structure search with the learned potential PET-MAD and D3 (260 atoms): 1,096 s on 16 vCPUs (AMD EPYC).", "r²SCAN+rVV10 potentials and edges of a bulk crystal in our DFT code, 2 runs (2 to 20 atoms): 4 to 7 s each on 16 vCPUs (AMD EPYC).", "HSE06 band edges of a bulk crystal in our DFT code, 2 runs (2 to 20 atoms): 9 to 13 s each on 16 vCPUs (AMD EPYC, Intel Xeon).", "r²SCAN+rVV10 relaxation of a slab in our DFT code, 3 runs (100 to 260 atoms): 78 to 648 s each on 16 vCPUs (Intel Xeon).", "r²SCAN+rVV10 single point of a slab in our DFT code, 3 runs (100 to 260 atoms): 95 to 342 s each on 16 vCPUs (Intel Xeon)."]}